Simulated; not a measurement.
{"formula": "Ba3Al10GeO20", "space_group": "C2/m", "property": "dielectric response", "method": {"name": "r²SCAN perturbation theory, at 0 K", "program": "dft", "known_error": "In our tests against measurements, in r²SCAN, electronic permittivities of main-group and closed-shell compounds were typically 4% too high (65 crystals), and static ones under 20 were 4% off (85, mostly measured at room temperature)."}, "notes": ["The indices and the reflectance, at normal incidence, hold well below the gap and above the vibrations, and the polarisability is by Clausius and Mossotti's relation. A single permittivity is a mean over directions, and the single index and the reflectance follow from the mean electronic permittivity. The principal indices are listed lowest first, and the birefringence is their spread.", "Tensors have x along a and y in the plane of a and b, and a Born tensor is that of the atom at its site's listed position, with a row for each direction of the field. An element's sites are numbered in the structure's order.", "The listed frequencies are harmonic, at Γ and transverse, with each degenerate set given once. Stability away from Γ wasn't calculated.", "The remaining notes are on the crystal's structure and ground state.", "The gap in r²SCAN is typically 20 to 30% too narrow, by our tests."], "structure": {"cell": {"a": 15.6, "b": 11.344, "c": 4.956, "beta": 107.66}, "sites": [["Ba", "2a", 0, 0, 0], ["Ba", "4i", 0.2785, 0, 0.2527], ["Al", "4h", 0, 0.366, 0.5], ["Al", "8j", 0.1359, 0.2888, 0.1656], ["Al", "8j", 0.1466, 0.14, 0.6609], ["Ge", "2b", 0, 0.5, 0], ["O", "4i", 0.1056, 0, 0.5364], ["O", "4i", 0.4376, 0, 0.6157], ["O", "8j", 0.0693, 0.3809, 0.8922], ["O", "8j", 0.0855, 0.2569, 0.4387], ["O", "8j", 0.138, 0.1526, 0.0039], ["O", "8j", 0.2392, 0.3572, 0.3091]], "relaxed_in": "r²SCAN", "starting_structure": "a guess, made by putting other elements into another crystal's structure, and relaxing or resizing it with learned potentials"}, "values": {"static_permittivity": 9.84, "electronic_permittivity": 3.01, "ionic_permittivity": 6.83, "refractive_index": 1.74, "principal_refractive_indices": [1.722, 1.734, 1.751], "birefringence": 0.029, "reflectance_below_the_gap": 0.072, "electronic_polarisability_Å3_per_formula_unit": 40.0, "static_permittivity_tensor": [[9.74, 0, -1.79], [0, 9.61, 0], [-1.79, 0, 10.2]], "electronic_permittivity_tensor": [[3.01, 0, 0.01], [0, 2.97, 0], [0.01, 0, 3.07]], "born_charges_e": [{"site": "Ba1", "mean": 2.73, "tensor": [[3.01, 0, 0.22], [0, 2.43, 0], [0.21, 0, 2.75]]}, {"site": "Ba2", "mean": 2.7, "tensor": [[2.87, 0, 0.11], [0, 2.4, 0], [0.15, 0, 2.85]]}, {"site": "Al1", "mean": 2.99, "tensor": [[2.89, 0, -0.22], [0, 2.93, 0], [-0.13, 0, 3.15]]}, {"site": "Al2", "mean": 2.65, "tensor": [[2.55, -0.13, 0.14], [-0.12, 2.77, -0.07], [0.05, -0.02, 2.63]]}, {"site": "Al3", "mean": 2.6, "tensor": [[2.53, -0.09, -0.05], [-0.08, 2.67, -0.08], [-0.05, -0.04, 2.6]]}, {"site": "Ge", "mean": 3.74, "tensor": [[3.58, 0, -0.25], [0, 3.68, 0], [-0.24, 0, 3.95]]}, {"site": "O1", "mean": -1.92, "tensor": [[-1.58, 0, -0.14], [0, -2.23, 0], [-0.11, 0, -1.96]]}, {"site": "O2", "mean": -2.02, "tensor": [[-1.88, 0, -0.19], [0, -1.85, 0], [-0.12, 0, -2.33]]}, {"site": "O3", "mean": -1.96, "tensor": [[-1.9, 0.44, -0.06], [0.41, -1.88, 0.09], [-0.09, 0.11, -2.11]]}, {"site": "O4", "mean": -1.9, "tensor": [[-1.88, 0.38, 0.19], [0.38, -1.97, 0.26], [0.16, 0.27, -1.84]]}, {"site": "O5", "mean": -1.96, "tensor": [[-1.77, 0.13, 0.15], [0.08, -2.08, -0.18], [0.15, -0.17, -2.03]]}, {"site": "O6", "mean": -1.92, "tensor": [[-2.32, -0.15, -0.14], [-0.12, -1.66, -0.1], [-0.1, -0.13, -1.78]]}], "infrared_active_frequencies_cm-1": [70, 84, 91, 104, 109, 138, 152, 156, 166, 194, 213, 221, 240, 265, 279, 282, 299, 310, 316, 340, 343, 357, 359, 367, 376, 386, 433, 453, 467, 477, 495, 517, 538, 542, 558, 572, 583, 593, 626, 639, 679, 706, 716, 735, 764, 805, 830, 842, 859, 938, 945], "permittivity_that_each_adds": [0.03, 0.12, 1.5, 0.97, 0.03, 0.36, 0.12, 0.42, 0.02, 0.07, 0.08, 0.05, 0.01, 0.01, 0.03, 0.0, 0.03, 0.11, 0.11, 0.33, 0.12, 0.02, 0.02, 0.22, 0.04, 0.15, 0.0, 0.02, 0.0, 0.15, 0.36, 0.0, 0.12, 0.05, 0.02, 0.03, 0.2, 0.05, 0.26, 0.11, 0.05, 0.01, 0.02, 0.06, 0.07, 0.03, 0.1, 0.0, 0.05, 0.07, 0.0], "other_optical_frequencies_cm-1": [78, 82, 120, 157, 170, 177, 186, 199, 219, 226, 227, 247, 276, 277, 280, 302, 322, 352, 354, 365, 385, 401, 416, 429, 442, 449, 477, 477, 517, 526, 530, 549, 575, 631, 643, 650, 672, 673, 700, 725, 731, 766, 826, 830, 852, 857, 893, 915], "highest_polar_longitudinal_frequency_cm-1": 990}, "ground_state": {"method": "r²SCAN", "program": "dft", "energy_above_hull_meV_per_atom": 0, "magnetic_order": "none"}, "notes_on_the_results": {"notes": ["Of the 6.83 that the ions add to the mean permittivity, 1.50 comes from the vibration at 91 cm⁻¹ (kinetic energy 60% Ba, 23% O and 11% Al) and 0.97 from that at 104 cm⁻¹ (58% Ba, 25% O and 11% Al). The lowest vibration that adds 0.1 or more is at 84 cm⁻¹ (97% Ba), and adds 0.12. The polar vibrations' mean frequency, weighted by what each adds and taken over inverse squares, is 139 cm⁻¹.", "The lowest optical vibration's kinetic energy is 86% Ba, and the highest one's 76% O and 24% Al.", "The structure's symmetry forbids piezoelectricity."]}, "run_times": {"this_property": ["r²SCAN DFPT Γ-point phonons, permittivity and Born charges with their ground state (34 atoms, 24 k-points, further k-points of its own for the field's response): 62 s on 16 vCPUs (AMD EPYC)."]}}